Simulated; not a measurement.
{"series": "The size of vanadium on a site of Si in crystals with a gap, at the charge -1", "what_changes": "the host", "about": "These values are gathered from the members' own records, and the series may have further members that aren't given here. A pair of members is compared in the methods that have both. The methods disagree on it if two put it in opposite orders, each by more than any stated margin, and it's otherwise too close to tell if one is within that margin. Signs are counted likewise. A percentage is null where the mean size is within the margin. Agreement between methods doesn't show that they're right.", "quantities": [{"quantity": "the relaxation volume with the Fermi level tied to the valence band's edge, in Å³", "methods_and_checks": ["Plane-wave PAW DFT, from supercells' stresses, with each method on its own lattice. Against measurements, and as a share of their mean size, HSE06 missed the volumes of 12 dopants in Si, Ge, GaAs and diamond by 20% on average, the pressure shifts of 16 levels in Si, Ge, GaAs and InP by 19%, and the traceless dipoles of 6 defects in Si and diamond by 26%, with every clear sign right. Most of those levels' shifts are largely the band's own. No other host was checked, and so no oxide or nitride."], "members": [{"member": "3C-SiC", "HSE06": 6.3, "DD-r²SCAN": 6.4, "r²SCAN": 6.0}, {"member": "4H-SiC", "HSE06": 6.3, "DD-r²SCAN": 6.3, "r²SCAN": 6.0}, {"member": "SiGe ordered as zinc blende", "HSE06": 7.3, "DD-r²SCAN": 6.7, "r²SCAN": 6.2}, {"member": "orthorhombic Si2N2O", "HSE06": 12.1, "DD-r²SCAN": 12.2, "r²SCAN": 12.6}, {"member": "silicon", "HSE06": 6.9, "DD-r²SCAN": 6.4, "r²SCAN": 5.7}, {"member": "α-quartz", "note": "This volume may depend on the supercell."}, {"member": "β-Si3N4", "HSE06": 8.5, "DD-r²SCAN": 8.6, "r²SCAN": 8.5}]}]}